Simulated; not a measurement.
{"material": "Pm-3m FeNi₃(111) on P6₃/mmc BaAgSb(0001)", "family": "metals on semiconductors and insulators", "design": {"substrate": "BaAgSb", "film": "FeNi3", "fit": 1}, "method": "One abrupt interface between two stoichiometric slabs in vacuum, at 0 K, with the film strained to the substrate. Indices are on the axes of each space group's standard setting. Each crystal was relaxed beforehand in r²SCAN+rVV10 in VASP. The learned potential PET-MAD ranked its faces and endings, and with D3 chose the arrangement, and but for magnetic metals and some other magnets set the film's thinning and inner displacements and each slab's far face, which DFT holds as they are. r²SCAN+rVV10 in our DFT code (PAW, 480 eV, dipole correction) relaxed up to 6 Å on each side of the interface, and the same atoms of each slab alone, for up to three pairs of endings. The values are those of the pair with the highest work of separation less the cost of its two cuts, which is the potential's less what the bare slabs gain in DFT. Band edges are those of the unstrained bulk crystals in HSE06, plus any spin–orbit shift from r²SCAN in VASP, lined up by the atoms' potentials in each slab's middle, and followed to the interface along any field there.", "check_against_measurements": {"summary": "The barriers were compared with published measurements on 249 pairs, whatever face was measured and with a pair's two barriers related by its measured gap, and were 0.45 eV off for electrons and 0.53 for holes (root mean square), with the largest misses on wide gaps. Their differences between two substrates under one metal beat predicting none, though for electrons only narrowly without the gaps of over 5 eV, but those between two metals on one substrate didn't: they were 0.44 eV off against 0.38, though 70% of those measured at 0.2 eV or more had the right sign. The works were compared with those of 62 pairs, mostly from liquid drops on ceramics or glass and then raised by 28% (the median by which the solid metals' calculated surface energies exceed their liquids' measured surface tensions), and were 0.76 J/m² too high on average, most of all on nitrides, SiC and diamond, and their differences were worse than predicting none (1.04 against 0.54 J/m²). The dipole is unchecked. Where two metals' barriers were calculated to differ by 0.65 eV or more, the measured difference was typically a third of that, so a ranking of metals is the calculation's, and may not hold in real contacts. The 25 electron barriers that were calculated at 0.6 eV or less, with 1.5 eV or more for holes, were 0.5 eV too low on average. About a fifth of the library was added after this comparison: most of its magnets, ordered alloys and semimetals, every crystal of over 24 atoms, and those with Pr, Nd or a noble gas. Eleven electron barriers with those metals, seven of them Cr's, were then 0.77 eV off, or 0.43 without Cr on BN, which was 2.2 eV too low. Three more were stopped unfinished.", "properties": {"electron barrier": {"bar": "missed, with an error in a change of substrate of 0.63 eV, against a bar of 0.40 and 1.31 for predicting no change", "least_change_taken_as_resolved": "0.65 eV"}, "hole barrier": {"bar": "missed, with an error in a change of substrate of 0.80 eV, against a bar of 0.40 and 1.71 for predicting no change", "least_change_taken_as_resolved": "0.8 eV"}}, "failed": {"a barrier's change between two metals on one substrate": "an error of 0.44 eV, against a bar of 0.40 and 0.38 for predicting no change", "work of separation": "an error in a change of 1.04 J/m², against a bar of 0.45 and 0.54 for predicting no change"}}, "known_limit": "Against measurements of liquid metals on crystals with a gap, this method's works of separation did worse than predicting no change. They are those of ideal, clean faces, and can be many times the measured ones, above all on diamond, SiC and nitrides.", "warnings": ["Nothing tests how far the two crystals would react in time, or whether this interface could be grown. Other faces, endings or oxygen contents can give very different values."], "caution": "Some of these results are doubtful; see the notes after them.", "substrate": {"formula": "BaAgSb", "space_group": "P6_3/mmc", "lattice_lengths_A": [4.844, 4.844, 9.208], "face": "(0001)", "cells_in_the_ending": 2, "outer_planes_before_relaxing": "Ba, Ag₂Sb₂ at 2.3 Å", "on_the_relaxed_bare_face": "each element's outermost atom lies at a depth of 0.0 Å for Ba, 1.7 Å for Sb and 1.8 Å for Ag", "hse06_gap_eV": 0.35, "r2scan_rvv10_gap_without_spin_orbit_coupling_eV": 0.26, "spin_orbit_coupling_included": true, "bare_ionisation_energy_eV": 1.09, "bare_electron_affinity_eV": 0.74}, "film": {"formula": "FeNi3", "space_group": "Pm-3m", "lattice_lengths_A": [3.505, 3.505, 3.505], "face": "(111)", "cells_in_the_ending": 1, "outer_planes_before_relaxing": "FeNi₃, FeNi₃ at 2.0 Å", "on_the_relaxed_bare_face": "each element's outermost atom lies at a depth of 0.0 Å for Fe and 0.0 Å for Ni", "note": "The lattice lengths are the unstrained crystal's, and the bare levels the strained film's.", "bare_work_function_eV": 5.24}, "fit": "2 cells of FeNi₃(111) on 2 of BaAgSb(0001), with [10-1] along [2-1-10], in 40.6 Å² and 78 atoms; the film is strained by −2.3% and −2.3% in the plane and +2.5% along its normal", "values": {"electron_barrier_eV": 0.82, "hole_barrier_eV": -0.47, "work_of_separation_J_per_m2": 0.89, "shortest_distance_across_A": 3.21, "interface_dipole_eV": 3.68}, "standard_errors": {"electron_barrier_eV": 0.47, "hole_barrier_eV": 0.47, "interface_dipole_eV": 0.47}, "definitions": {"electron_barrier_eV": "The substrate's conduction edge less the Fermi level.", "hole_barrier_eV": "The Fermi level less the substrate's valence edge.", "work_of_separation_J_per_m2": "The energy to part the interface into two relaxed slabs, with the film still strained.", "shortest_distance_across_A": "The shortest distance between an atom of the substrate and one of the film.", "interface_dipole_eV": "How far joining raises the film's levels against the substrate's, from where a common vacuum level puts them.", "standard_errors": "Rough allowances for tied endings, a field in a slab, charge in r²SCAN's bands or a semimetal's gap on the k-mesh. They aren't statistical, and leave out the method's own error."}, "search": ["the learned potential PET-MAD, with D3's dispersion, relaxed 32 placings, and has a work of separation of 0.97 J/m² for this one", "BaAgSb(0001) is made neutral by a partly filled outer plane, and ends, before relaxing and in 2 cells of its face, in Ba, Ag₂Sb₂ at 2.3 Å", "FeNi₃ ends, before relaxing and in one cell of its face, in FeNi₃, FeNi₃ at 2.0 Å", "the potential has no spin, and was given Cr in place of Fe", "in the search, ferromagnetic FeNi₃ kept its bulk's structure throughout"], "other_endings": [], "bonding": "shortest distance across 3.21 Å (Ni–Ba, the film's atom first); contacts within 1.17 times their covalent radii and 0.7 Å of both atoms' shortest: Ni–Ba 7.4 per nm² at 3.21–3.22 Å", "structure": {"cell_A": [[-2.422, 4.195, 0.0], [-7.266, -4.195, 0.0], [0.0, 0.0, 50.4]], "symbols": "Ba Ag Sb Ag Sb Ba Ba Ag Sb Ag Sb Ba Ba Ag Sb Ag Sb Ba Ba Ag Sb Ag Sb Ba Ba Ag Sb Ag Sb Ba Fe Ni Ni Ni Fe Ni Ni Ni Fe Ni Ni Ni Fe Ni Ni Ni Fe Ni Ni Ni Fe Ni Ni Ni Fe Ni Ni Ni Fe Ni Ni Ni Fe Ni Ni Ni Fe Ni Ni Ni Fe Ni Ni Ni Fe Ni Ni Ni", "substrate_atoms": 30, "positions_from_the_learned_potential_A": [[-0.12, -0.07, 7.34], [-2.47, 1.37, 9.4], [-2.41, -1.39, 9.36], [-4.78, -2.76, 9.16], [-7.26, -1.4, 9.12], [-7.24, -4.18, 11.58], [-4.87, -0.01, 11.53], [-4.84, 2.8, 13.87], [-2.42, 1.4, 13.87], [-7.27, -1.4, 13.87], [-4.84, -2.8, 13.87], [0.0, 0.0, 16.17], [-4.84, 0.0, 16.17], [-2.42, 1.4, 18.48], [-4.84, 2.8, 18.48], [-4.84, -2.8, 18.48], [-7.27, -1.4, 18.48], [0.0, 0.0, 20.78], [-4.84, 0.0, 20.78], [-4.84, 2.8, 23.08], [-2.42, 1.4, 23.08], [-7.27, -1.4, 23.08], [-4.84, -2.8, 23.08], [-0.03, -0.01, 25.48], [-4.83, 0.01, 25.43], [-2.39, 1.42, 27.79], [-2.43, -1.4, 27.69], [-4.88, -2.81, 27.65], [-7.27, -1.39, 27.6], [-4.9, -0.02, 29.87], [-7.29, -1.42, 43.06], [-2.45, 2.77, 43.06], [-8.5, 0.68, 43.06], [-1.24, 0.68, 43.06], [-2.45, 4.17, 40.99], [-7.29, -0.02, 40.99], [-1.24, 2.08, 40.99], [-6.08, -2.12, 40.99], [-7.29, 1.38, 38.91], [-7.29, -2.82, 38.91], [-6.08, -0.72, 38.91], [-8.5, -0.72, 38.91], [-7.29, -1.42, 36.84], [-2.45, 2.77, 36.84], [-8.5, 0.68, 36.84], [-1.24, 0.68, 36.84], [-2.45, 4.17, 34.77], [-7.29, -0.02, 34.77], [-1.24, 2.08, 34.77], [-6.08, -2.12, 34.77], [-7.29, 1.38, 32.69], [-7.29, -2.82, 32.69], [-3.66, 3.47, 32.69], [-8.5, -0.72, 32.69], [-4.87, 2.77, 43.06], [-4.87, -1.42, 43.06], [-3.66, 0.68, 43.06], [-6.08, 0.68, 43.06], [-4.87, -0.02, 40.99], [-2.45, -0.02, 40.99], [-6.08, 2.08, 40.99], [-3.66, 2.08, 40.99], [-2.45, 1.38, 38.91], [-4.87, 1.38, 38.91], [-3.66, 3.47, 38.91], [-3.66, -0.72, 38.91], [-4.87, 2.77, 36.84], [-4.87, -1.42, 36.84], [-3.66, 0.68, 36.84], [-6.08, 0.68, 36.84], [-4.87, -0.02, 34.77], [-2.45, -0.02, 34.77], [-6.08, 2.08, 34.77], [-3.66, 2.08, 34.77], [-2.45, 1.38, 32.69], [-4.87, 1.38, 32.69], [-6.08, -0.72, 32.69], [-3.66, -0.72, 32.69]], "relaxed_positions_A": [[-0.12, -0.07, 7.34], [-2.47, 1.37, 9.4], [-2.41, -1.39, 9.36], [-4.78, -2.76, 9.16], [-7.26, -1.4, 9.12], [-7.24, -4.18, 11.58], [-4.87, -0.01, 11.53], [-4.84, 2.8, 13.87], [-2.42, 1.4, 13.87], [-7.27, -1.4, 13.87], [-4.84, -2.8, 13.87], [0.0, 0.0, 16.17], [-4.84, 0.0, 16.17], [-2.42, 1.4, 18.48], [-4.84, 2.8, 18.48], [-4.84, -2.8, 18.48], [-7.27, -1.4, 18.48], [0.0, 0.0, 20.78], [-4.84, 0.0, 20.78], [-4.84, 2.8, 23.08], [-2.42, 1.4, 23.08], [-7.27, -1.4, 23.08], [-4.84, -2.8, 23.08], [-0.02, -0.01, 25.42], [-4.83, 0.01, 25.37], [-2.39, 1.42, 27.82], [-2.42, -1.39, 27.69], [-4.87, -2.81, 27.64], [-7.28, -1.4, 27.63], [-4.91, -0.03, 29.89], [-7.28, -1.42, 43.01], [-2.44, 2.78, 43.01], [-8.49, 0.68, 43.01], [-1.23, 0.68, 43.01], [-2.44, 4.18, 40.94], [-7.28, -0.02, 40.94], [-1.23, 2.08, 40.94], [-6.07, -2.11, 40.94], [-7.28, 1.38, 38.86], [-7.28, -2.81, 38.86], [-6.07, -0.72, 38.86], [-8.49, -0.72, 38.86], [-7.29, -1.42, 36.82], [-2.45, 2.78, 36.81], [-8.51, 0.67, 36.81], [-1.23, 0.68, 36.81], [-2.45, 4.17, 34.71], [-7.3, -0.02, 34.78], [-1.24, 2.07, 34.75], [-6.09, -2.13, 34.78], [-7.29, 1.38, 32.74], [-7.29, -2.82, 32.72], [-3.66, 3.47, 32.72], [-8.51, -0.72, 32.72], [-4.86, 2.78, 43.01], [-4.86, -1.42, 43.01], [-3.65, 0.68, 43.01], [-6.07, 0.68, 43.01], [-4.86, -0.02, 40.94], [-2.44, -0.02, 40.94], [-6.07, 2.08, 40.94], [-3.65, 2.08, 40.94], [-2.44, 1.38, 38.86], [-4.86, 1.38, 38.86], [-3.65, 3.48, 38.86], [-3.65, -0.72, 38.86], [-4.87, 2.77, 36.82], [-4.87, -1.42, 36.82], [-3.66, 0.68, 36.82], [-6.08, 0.67, 36.82], [-4.87, -0.02, 34.74], [-2.45, -0.02, 34.78], [-6.09, 2.07, 34.8], [-3.66, 2.07, 34.78], [-2.46, 1.37, 32.71], [-4.87, 1.38, 32.77], [-6.09, -0.73, 32.79], [-3.66, -0.73, 32.77]], "largest_force_eV_per_A": 0.043}, "notes_on_the_results": {"warnings": ["BaAgSb's bare levels, and so the dipole, are those of its partly filled plane, and may be far from a real surface's. So may the line-up, where the crystals hardly bond.", "The Fermi level has reached r²SCAN's own valence band, whose carriers hold it back, so the barriers are less sure. The edges are read just behind the relaxed atoms.", "A negative barrier's size isn't reliable, since the edges were corrected after the charge had settled, and the k-mesh misses the band's extremum. It means that there is little or no barrier, and that the other is about the gap."]}, "run_times": ["structure search with the learned potential PET-MAD and D3 (78 atoms): 124 s on 16 vCPUs (Intel Xeon).", "r²SCAN+rVV10 potentials and edges of a bulk crystal in our DFT code (6 atoms): 6 s on 16 vCPUs (AMD EPYC).", "HSE06 band edges of a bulk crystal in our DFT code (6 atoms): 11 s on 16 vCPUs (AMD EPYC).", "r²SCAN+rVV10 relaxation of a slab in our DFT code, 3 runs (30 to 78 atoms): 61 to 716 s each on 16 vCPUs (AMD EPYC, Intel Xeon).", "r²SCAN+rVV10 single point of a slab in our DFT code (78 atoms): 305 s on 60 vCPUs (AMD EPYC).", "r²SCAN+rVV10 single point of a slab in our DFT code, 2 runs (30 to 48 atoms): 51 to 184 s each on 16 vCPUs (Intel Xeon)."]}